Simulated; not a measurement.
{"formula": "SrRh2(SeO3)4", "space_group": "P2/m", "property": "infrared spectrum", "method": {"name": "r²SCAN, from the harmonic vibrations at Γ and the Born charges", "program": "dft", "known_error": "In our tests of r²SCAN on 200 measured infrared and Raman lines of 41 crystals, half of the frequencies were within 1.6% and nine in ten within 7%, soft ones worst, but no intensity was compared with a measurement."}, "notes": ["By symmetry, the optical modes are 14Ag + 10Bg, seen in Raman spectra alone; and 12Au + 18Bu, seen in infrared spectra alone.", "Only a few kinds of bond are examined in naming a mode's motion, so it may also stretch others.", "The lines are at their harmonic, transverse frequencies. Stability away from Γ wasn't calculated. Intensities are areas, averaged over directions and for a mole of the formula as it's written. A relative one has the largest as 100, and is null where symmetry forbids the line. Brackets give the direction of the field that is absorbed. Only the main shares of the kinetic energy are given.", "The remaining notes are on the crystal's structure and ground state.", "In our tests on compounds of Rh, Ir, Pd, Pt or Au with oxygen or a halogen, the gap in r²SCAN was typically 30 to 50% narrower than HSE06's, which may itself be too wide."], "values": {"infrared_active_lines": 30, "strongest_line_cm-1": 630, "its_intensity_km_per_mol": 3545, "total_intensity_km_per_mol": 12202, "highest_polar_longitudinal_frequency_cm-1": 829, "lines": [{"frequency_cm-1": 56, "symmetry": "Bg", "relative_intensity": null, "raman_active": true, "kinetic_energy": "O 68%, Se 32%", "motion": "turns SeO₃ groups"}, {"frequency_cm-1": 89, "symmetry": "Au (∥ b)", "relative_intensity": 0, "raman_active": false, "kinetic_energy": "Sr 40%, Se 33%, O 16%"}, {"frequency_cm-1": 106, "symmetry": "Bu (⊥ b)", "relative_intensity": 2, "raman_active": false, "kinetic_energy": "Sr 50%, Se 18%, Rh 17%"}, {"frequency_cm-1": 106, "symmetry": "Au (∥ b)", "relative_intensity": 0, "raman_active": false, "kinetic_energy": "Sr 46%, O 21%, Rh 20%"}, {"frequency_cm-1": 110, "symmetry": "Bg", "relative_intensity": null, "raman_active": true, "kinetic_energy": "O 74%, Se 26%", "motion": "turns SeO₃ groups"}, {"frequency_cm-1": 114, "symmetry": "Ag", "relative_intensity": null, "raman_active": true, "kinetic_energy": "Se 65%, O 35%", "motion": "shifts SeO₃ groups"}, {"frequency_cm-1": 118, "symmetry": "Bu (⊥ b)", "relative_intensity": 1, "raman_active": false, "kinetic_energy": "Sr 39%, Rh 23%, Se 21%"}, {"frequency_cm-1": 148, "symmetry": "Bg", "relative_intensity": null, "raman_active": true, "kinetic_energy": "O 58%, Se 42%"}, {"frequency_cm-1": 150, "symmetry": "Bg", "relative_intensity": null, "raman_active": true, "kinetic_energy": "O 53%, Se 47%"}, {"frequency_cm-1": 155, "symmetry": "Ag", "relative_intensity": null, "raman_active": true, "kinetic_energy": "Se 76%, O 24%", "motion": "shifts SeO₃ groups"}, {"frequency_cm-1": 156, "symmetry": "Bu (⊥ b)", "relative_intensity": 2, "raman_active": false, "kinetic_energy": "Rh 35%, Sr 22%, Se 22%"}, {"frequency_cm-1": 161, "symmetry": "Bu (⊥ b)", "relative_intensity": 1, "raman_active": false, "kinetic_energy": "Rh 43%, O 24%, Sr 18%"}, {"frequency_cm-1": 170, "symmetry": "Au (∥ b)", "relative_intensity": 0, "raman_active": false, "kinetic_energy": "O 82%, Se 17%", "motion": "turns SeO₃ groups"}, {"frequency_cm-1": 178, "symmetry": "Bu (⊥ b)", "relative_intensity": 1, "raman_active": false, "kinetic_energy": "Se 51%, Sr 18%, O 17%"}, {"frequency_cm-1": 190, "symmetry": "Bu (⊥ b)", "relative_intensity": 1, "raman_active": false, "kinetic_energy": "Se 42%, Sr 29%, O 16%"}, {"frequency_cm-1": 204, "symmetry": "Ag", "relative_intensity": null, "raman_active": true, "kinetic_energy": "Se 71%, O 29%", "motion": "shifts SeO₃ groups"}, {"frequency_cm-1": 207, "symmetry": "Ag", "relative_intensity": null, "raman_active": true, "kinetic_energy": "Se 67%, O 33%", "motion": "shifts SeO₃ groups"}, {"frequency_cm-1": 211, "symmetry": "Au (∥ b)", "relative_intensity": 2, "raman_active": false, "kinetic_energy": "O 95%", "motion": "turns SeO₃ groups"}, {"frequency_cm-1": 255, "symmetry": "Au (∥ b)", "relative_intensity": 2, "raman_active": false, "kinetic_energy": "Rh 37%, O 33%, Se 29%"}, {"frequency_cm-1": 263, "symmetry": "Au (∥ b)", "relative_intensity": 2, "raman_active": false, "kinetic_energy": "Rh 44%, O 33%, Se 23%"}, {"frequency_cm-1": 274, "symmetry": "Bu (⊥ b)", "relative_intensity": 1, "raman_active": false, "kinetic_energy": "Rh 51%, Se 33%, O 16%"}, {"frequency_cm-1": 277, "symmetry": "Bu (⊥ b)", "relative_intensity": 2, "raman_active": false, "kinetic_energy": "Rh 54%, Se 31%"}, {"frequency_cm-1": 283, "symmetry": "Bg", "relative_intensity": null, "raman_active": true, "kinetic_energy": "O 90%", "motion": "bends SeO₃ groups"}, {"frequency_cm-1": 295, "symmetry": "Bg", "relative_intensity": null, "raman_active": true, "kinetic_energy": "O 91%", "motion": "bends SeO₃ groups"}, {"frequency_cm-1": 298, "symmetry": "Ag", "relative_intensity": null, "raman_active": true, "kinetic_energy": "O 74%, Se 26%"}, {"frequency_cm-1": 306, "symmetry": "Au (∥ b)", "relative_intensity": 4, "raman_active": false, "kinetic_energy": "O 86%", "motion": "bends SeO₃ groups"}, {"frequency_cm-1": 313, "symmetry": "Ag", "relative_intensity": null, "raman_active": true, "kinetic_energy": "O 72%, Se 28%", "motion": "turns SeO₃ groups"}, {"frequency_cm-1": 318, "symmetry": "Au (∥ b)", "relative_intensity": 13, "raman_active": false, "kinetic_energy": "O 86%", "motion": "bends SeO₃ groups"}, {"frequency_cm-1": 331, "symmetry": "Bu (⊥ b)", "relative_intensity": 3, "raman_active": false, "kinetic_energy": "O 77%", "motion": "bends SeO₃ groups"}, {"frequency_cm-1": 340, "symmetry": "Bu (⊥ b)", "relative_intensity": 6, "raman_active": false, "kinetic_energy": "O 75%", "motion": "bends SeO₃ groups"}, {"frequency_cm-1": 376, "symmetry": "Ag", "relative_intensity": null, "raman_active": true, "kinetic_energy": "O 99%"}, {"frequency_cm-1": 412, "symmetry": "Ag", "relative_intensity": null, "raman_active": true, "kinetic_energy": "O 99%", "motion": "bends SeO₃ groups"}, {"frequency_cm-1": 431, "symmetry": "Bu (⊥ b)", "relative_intensity": 1, "raman_active": false, "kinetic_energy": "O 72%, Rh 27%"}, {"frequency_cm-1": 435, "symmetry": "Au (∥ b)", "relative_intensity": 15, "raman_active": false, "kinetic_energy": "O 77%, Rh 21%", "motion": "stretches Rh–O"}, {"frequency_cm-1": 446, "symmetry": "Bu (⊥ b)", "relative_intensity": 2, "raman_active": false, "kinetic_energy": "O 78%, Rh 22%"}, {"frequency_cm-1": 452, "symmetry": "Bg", "relative_intensity": null, "raman_active": true, "kinetic_energy": "O 96%", "motion": "turns SeO₃ groups"}, {"frequency_cm-1": 454, "symmetry": "Au (∥ b)", "relative_intensity": 6, "raman_active": false, "kinetic_energy": "O 79%, Rh 20%", "motion": "stretches Rh–O"}, {"frequency_cm-1": 467, "symmetry": "Bg", "relative_intensity": null, "raman_active": true, "kinetic_energy": "O 95%", "motion": "turns SeO₃ groups"}, {"frequency_cm-1": 552, "symmetry": "Ag", "relative_intensity": null, "raman_active": true, "kinetic_energy": "O 89%", "motion": "bends SeO₃ groups"}, {"frequency_cm-1": 587, "symmetry": "Bu (⊥ b)", "relative_intensity": 13, "raman_active": false, "kinetic_energy": "O 82%", "motion": "bends SeO₃ groups"}, {"frequency_cm-1": 598, "symmetry": "Ag", "relative_intensity": null, "raman_active": true, "kinetic_energy": "O 90%", "motion": "bends SeO₃ groups"}, {"frequency_cm-1": 627, "symmetry": "Bu (⊥ b)", "relative_intensity": 16, "raman_active": false, "kinetic_energy": "O 81%", "motion": "bends SeO₃ groups"}, {"frequency_cm-1": 630, "symmetry": "Au (∥ b)", "relative_intensity": 100, "raman_active": false, "kinetic_energy": "O 86%", "motion": "stretches Se–O antisymmetrically"}, {"frequency_cm-1": 643, "symmetry": "Au (∥ b)", "relative_intensity": 2, "raman_active": false, "kinetic_energy": "O 85%", "motion": "stretches Se–O antisymmetrically"}, {"frequency_cm-1": 661, "symmetry": "Bg", "relative_intensity": null, "raman_active": true, "kinetic_energy": "O 86%", "motion": "stretches Se–O antisymmetrically"}, {"frequency_cm-1": 670, "symmetry": "Bg", "relative_intensity": null, "raman_active": true, "kinetic_energy": "O 87%", "motion": "stretches Se–O antisymmetrically"}, {"frequency_cm-1": 676, "symmetry": "Bu (⊥ b)", "relative_intensity": 60, "raman_active": false, "kinetic_energy": "O 86%", "motion": "stretches Se–O antisymmetrically"}, {"frequency_cm-1": 684, "symmetry": "Bu (⊥ b)", "relative_intensity": 53, "raman_active": false, "kinetic_energy": "O 85%", "motion": "stretches Se–O antisymmetrically"}, {"frequency_cm-1": 744, "symmetry": "Ag", "relative_intensity": null, "raman_active": true, "kinetic_energy": "O 88%", "motion": "stretches Se–O"}, {"frequency_cm-1": 753, "symmetry": "Ag", "relative_intensity": null, "raman_active": true, "kinetic_energy": "O 89%", "motion": "stretches Se–O"}, {"frequency_cm-1": 781, "symmetry": "Bu (⊥ b)", "relative_intensity": 15, "raman_active": false, "kinetic_energy": "O 88%", "motion": "stretches Se–O"}, {"frequency_cm-1": 800, "symmetry": "Bu (⊥ b)", "relative_intensity": 17, "raman_active": false, "kinetic_energy": "O 88%", "motion": "stretches Se–O symmetrically"}, {"frequency_cm-1": 806, "symmetry": "Ag", "relative_intensity": null, "raman_active": true, "kinetic_energy": "O 90%", "motion": "stretches Se–O"}, {"frequency_cm-1": 841, "symmetry": "Ag", "relative_intensity": null, "raman_active": true, "kinetic_energy": "O 88%", "motion": "stretches Se–O"}]}, "structure": {"cell": {"a": 7.026, "b": 5.383, "c": 7.021, "beta": 91.63}, "sites": [["Sr", "1a", 0, 0, 0], ["Rh", "1c", 0, 0, 0.5], ["Rh", "1e", 0.5, 0.5, 0], ["Se", "2m", 0.4176, 0, 0.7746], ["Se", "2n", 0.213, 0.5, 0.3995], ["O", "2m", 0.2829, 0, 0.5702], ["O", "2n", 0.4144, 0.5, 0.2734], ["O", "4o", 0.0785, 0.2587, 0.3026], ["O", "4o", 0.314, 0.2335, 0.9071]], "relaxed_in": "r²SCAN", "starting_structure": "a guess, made by putting other elements into another crystal's structure, and relaxing or resizing it with learned potentials"}, "ground_state": {"method": "r²SCAN", "program": "dft", "energy_above_hull_meV_per_atom": 0, "magnetic_order": "none"}, "notes_on_the_results": {"notes": ["The Born charges, as means over directions and each element's atoms, are 2.72 for Sr, 2.69 for Rh, 3.12 for Se and −1.71 for O. A line's dipole needn't follow from the mean Born charges, since their principal values run from 1.73 to 3.66 for Rh, from 1.01 to 4.34 for Se and from −3.64 to −0.62 for O."]}, "run_times": {"this_property": ["r²SCAN DFPT Γ-point phonons, permittivity and Born charges with their ground state (19 atoms, 54 k-points, further k-points of its own for the field's response): 2.1 min on 16 vCPUs (Intel Xeon)."]}}